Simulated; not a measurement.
{"formula": "Ta5S8", "space_group": "P6_3/mmc", "property": "orbital make-up of the electronic states", "method": {"name": "r²SCAN, with Löwdin's projections of the states", "program": "our DFT code", "known_error": "In our tests on 61 crystals, our DFT code and VASP agreed within 0.05 eV on a centre and 1 point on a share nine times in ten, but another choice of orbitals often changes a share by 10 to 60% of itself, and typically moves a centre by 0.1 eV, or by 0.3 for an early metal's d and 0.7 for a metal's p."}, "notes": ["Our DFT code projects the states on free atoms' orbitals, made orthogonal by Löwdin's method, and our own script averages over energy, so counts and shares are approximate.", "A shell's centre is the mean energy of the middle 80% of its filled states, over all its element's atoms, and its marks are the means around their 10% and 90% points. Its count includes its share of the bonds, so a formally empty shell has one too.", "Energies are from the Fermi level, and states are counted down to −17 eV. A shell may have gaps between its marks, so its centre is a mean and needn't be a level. Weight in a distant band can pull a mark far out, and the centre too.", "Densities of states are of both spins, and are converged to about 5%, except beside narrow peaks and in dips. Those at the Fermi level are averaged over about 0.1 eV, so beside a steep edge they take in its tail.", "The rest of the states lies in shells that aren't named, such as most elements' outer s, or in no orbital, as between the atoms. Most metals' empty p shells aren't projected on, so their neighbours' counts and shares take in part of that weight.", "These states are calculated without spin–orbit coupling, which would split Ta 5d.", "The remaining notes are on the crystal's structure and ground state.", "The magnetic orders were compared without spin–orbit coupling, which is strong on Ta, and can change which is lowest.", "r²SCAN can give a metal moments that are too large, or that the real one lacks, and can choose the wrong order."], "caution": "The crystal's structure or ground state is in some doubt; see the notes after the results.", "structure": {"cell": {"a": 6.633, "c": 12.581}, "sites": [["Ta", "2a", 0, 0, 0], ["Ta", "2b", 0, 0, 0.25], ["Ta", "6h", 0.4948, 0.9896, 0.25], ["S", "4f", "1/3", "2/3", 0.1233], ["S", "12k", 0.1671, 0.3342, 0.6247]], "relaxed_in": "r²SCAN", "starting_structure": "a guess, made by putting other elements into another crystal's structure, and relaxing or resizing it with learned potentials"}, "values": {"filled_shells": {"Ta 5d": {"electrons_per_atom": 4.0, "centre_eV": null, "lower_mark_eV": null, "upper_mark_eV": -0.4}, "S 3p": {"electrons_per_atom": 4.4, "centre_eV": -4.36, "lower_mark_eV": -6.5, "upper_mark_eV": -2.4}}, "states_at_the_fermi_level_per_eV_per_atom": 0.35, "mean_states_per_eV_per_atom_in_ranges_from_the_fermi_level": {"−1.5 to 0 eV": 0.44, "−0.3 to 0 eV": 0.46, "0 to 0.3 eV": 0.18, "0 to 1.5 eV": 0.23}, "shares_at_the_fermi_level_percent": {"Ta 5d": 81, "S 3p": 13, "the rest": 6}, "states_at_the_fermi_level_per_eV_per_atom_of_its_element": {"Ta 5d": 0.74, "S 3p": 0.077}}, "ground_state": {"method": "r²SCAN", "program": "our DFT code", "energy_above_hull_meV_per_atom": 0, "magnetic_order": "ferromagnetic"}, "notes_on_the_results": {"notes": ["Part of Ta 5d lies far down, among the s bands, which pull its lower mark down to −9.8 eV, and can pull its centre too, which comes out at −3.42 eV, so neither is given as a value.", "Within 1.5 eV of the Fermi level the density of states, per eV and atom and averaged over about 0.1 eV, is highest (0.71) at −0.95 eV. It stays above half of that from −1.13 to −0.03 eV. Within 1.5 eV of the Fermi level it is lowest (0.019) at +0.60 eV.", "The remaining notes are on the crystal's structure and ground state.", "Only estimates put some other structures of this formula higher, so one may still be lower. They rest partly on a stored DFT result in our DFT code's r²SCAN+rVV10, shifted by a fit to the scale of our DFT code's r²SCAN, and partly on a structure that a learned potential relaxed, and DFT didn't."]}, "run_times": {"this_property": ["Our DFT code, r²SCAN single point with density of states (26 atoms, 108 k-points, 864-point k-mesh for the density of states, spin-polarised): 79 s on 16 vCPUs (AMD EPYC)."]}}